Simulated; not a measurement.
{"series": "The 180° wall on (10-10), the zigzag inversion boundary IDB*, in AlN with about 17% of its Al replaced, in arrangement 3", "what_changes": "the guests", "about": "These values are gathered from the members' own records, and the series may have further members that aren't given here. A pair of members is compared in the methods that have both. The methods disagree on it if two put it in opposite orders, each by more than any stated margin, and it's otherwise too close to tell if one is within that margin. Signs are counted likewise. A percentage is null where the mean size is within the margin. Agreement between methods doesn't show that they're right.", "quantities": [{"quantity": "the wall's energy, in mJ/m²", "methods_and_checks": ["Plane-wave PAW DFT at 0 K in the DFT code. The structures are r²SCAN+rVV10's, and the other methods are single points on those, scaled to their own lattices. No directly measured wall energy was found to check these against."], "members": [{"member": "B", "r²SCAN+rVV10": 267.0, "r²SCAN": 254.0, "PBEsol": 260.0, "LDA": 277.0, "HSE06": 256.0}, {"member": "Ga", "r²SCAN+rVV10": 277.0, "r²SCAN": 263.0, "PBEsol": 269.0, "LDA": 284.0, "HSE06": 264.0}, {"member": "Sc", "r²SCAN+rVV10": 228.0, "r²SCAN": 218.0, "PBEsol": 216.0, "LDA": 228.0, "HSE06": 218.0}, {"member": "Y", "r²SCAN+rVV10": 224.0, "r²SCAN": 214.0, "PBEsol": 210.0, "LDA": 222.0, "HSE06": 212.0}], "agreement": {"margin": 10.0, "all methods": {"on_each_member's_sign": {"agree": 4, "disagree": 0}, "on_each_pair's_order": {"agree": 4, "disagree": 0, "too_close_to_tell": 2}}, "r²SCAN against r²SCAN+rVV10": {"on_each_member's_sign": {"agree": 4, "disagree": 0}, "on_each_pair's_order": {"agree": 4, "disagree": 0, "too_close_to_tell": 2}, "mean_difference": -11.8, "mean_absolute_difference_as_percent_of_the_mean_size": 4.7, "mean_absolute_difference_in_changes_between_members_as_percent_of_their_mean_size": 7.6}, "PBEsol against r²SCAN+rVV10": {"on_each_member's_sign": {"agree": 4, "disagree": 0}, "on_each_pair's_order": {"agree": 4, "disagree": 0, "too_close_to_tell": 2}, "mean_difference": -10.2, "mean_absolute_difference_as_percent_of_the_mean_size": 4.1, "mean_absolute_difference_in_changes_between_members_as_percent_of_their_mean_size": 12.6}, "LDA against r²SCAN+rVV10": {"on_each_member's_sign": {"agree": 4, "disagree": 0}, "on_each_pair's_order": {"agree": 4, "disagree": 0, "too_close_to_tell": 2}, "mean_difference": 3.75, "mean_absolute_difference_as_percent_of_the_mean_size": 1.9, "mean_absolute_difference_in_changes_between_members_as_percent_of_their_mean_size": 21.7}, "HSE06 against r²SCAN+rVV10": {"on_each_member's_sign": {"agree": 4, "disagree": 0}, "on_each_pair's_order": {"agree": 4, "disagree": 0, "too_close_to_tell": 2}, "mean_difference": -11.5, "mean_absolute_difference_as_percent_of_the_mean_size": 4.6, "mean_absolute_difference_in_changes_between_members_as_percent_of_their_mean_size": 5.1}}}, {"quantity": "the mean barrier to one step of the wall, in mJ/m²", "methods_and_checks": ["Plane-wave PAW DFT at 0 K in the DFT code. The structures are r²SCAN+rVV10's, and the other methods are single points on those, scaled to their own lattices. These barriers are for a periodic cell, and none has been checked against a measurement. In AlN eight defects' effects on one changed by 100% of their mean size, on average, in a cell of twice the area. The wall was held flat, so that all the rows of atoms in one plane reverse together. A wall that moves row by row meets lower barriers."], "members": [{"member": "B", "r²SCAN+rVV10": 520.0, "r²SCAN": 519.0, "PBEsol": 490.0, "LDA": 512.0, "HSE06": 524.0}, {"member": "Ga", "r²SCAN+rVV10": 569.0, "r²SCAN": 568.0, "PBEsol": 523.0, "LDA": 550.0, "HSE06": 564.0}, {"member": "Sc", "r²SCAN+rVV10": 475.0, "r²SCAN": 475.0, "PBEsol": 429.0, "LDA": 451.0, "HSE06": 468.0}, {"member": "Y", "r²SCAN+rVV10": 516.0, "r²SCAN": 515.0, "PBEsol": 465.0, "LDA": 489.0, "HSE06": 508.0}], "agreement": {"margin": 10.0, "all methods": {"on_each_member's_sign": {"agree": 4, "disagree": 0}, "on_each_pair's_order": {"agree": 5, "disagree": 0, "too_close_to_tell": 1}}, "r²SCAN against r²SCAN+rVV10": {"on_each_member's_sign": {"agree": 4, "disagree": 0}, "on_each_pair's_order": {"agree": 5, "disagree": 0, "too_close_to_tell": 1}, "mean_difference": -0.75, "mean_absolute_difference_as_percent_of_the_mean_size": 0.1, "mean_absolute_difference_in_changes_between_members_as_percent_of_their_mean_size": 1.0}, "PBEsol against r²SCAN+rVV10": {"on_each_member's_sign": {"agree": 4, "disagree": 0}, "on_each_pair's_order": {"agree": 5, "disagree": 0, "too_close_to_tell": 1}, "mean_difference": -43.2, "mean_absolute_difference_as_percent_of_the_mean_size": 8.3, "mean_absolute_difference_in_changes_between_members_as_percent_of_their_mean_size": 22.0}, "LDA against r²SCAN+rVV10": {"on_each_member's_sign": {"agree": 4, "disagree": 0}, "on_each_pair's_order": {"agree": 5, "disagree": 0, "too_close_to_tell": 1}, "mean_difference": -19.5, "mean_absolute_difference_as_percent_of_the_mean_size": 3.8, "mean_absolute_difference_in_changes_between_members_as_percent_of_their_mean_size": 21.7}, "HSE06 against r²SCAN+rVV10": {"on_each_member's_sign": {"agree": 4, "disagree": 0}, "on_each_pair's_order": {"agree": 5, "disagree": 0, "too_close_to_tell": 1}, "mean_difference": -4.0, "mean_absolute_difference_as_percent_of_the_mean_size": 1.2, "mean_absolute_difference_in_changes_between_members_as_percent_of_their_mean_size": 13.3}}}]}